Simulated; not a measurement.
{"formula": "MgZr5Sn3", "space_group": "P6_3/mcm", "property": "plasma frequency and Fermi velocity", "method": {"name": "r²SCAN", "program": "The DFT code and BoltzTraP2 26.3.1", "known_error": "In our tests on 28 metals, its plasma frequencies missed the measured ones by 13% in the median and were mostly too high, most of all in the magnets Fe and FeSn, at 1.7 and 2.6 times the measured."}, "notes": ["BoltzTraP2 interpolated the bands from 2093 irreducible k-points. The sums over the Fermi surface are at 300 K, without spin–orbit coupling. The plasma frequency is Drude's, unscreened. All electrons are taken to have one mean free path λ, which isn't calculated. Correlations that make electrons heavier are left out.", "These are the figures of the magnetic order that is given, and can change much with that order."], "caution": "The crystal's structure or ground state is in some doubt; see the notes after the results.", "values": {"plasma_frequency_eV": 2.48, "rms_fermi_velocity_1e5_m_per_s": 2.59, "resistivity_times_mean_free_path_1e-16_ohm_m2": 23.2, "lowest_plasma_frequency_eV": 1.46, "highest_plasma_frequency_eV": 3.77, "resistivity_times_mean_free_path_along_best_axis_1e-16_ohm_m2": 11.2, "resistivity_times_mean_free_path_along_worst_axis_1e-16_ohm_m2": 50.2, "spin_polarisation_of_current_percent": 3}, "structure": {"cell": {"a": 8.731, "c": 5.972}, "sites": [["Mg", "2b", 0, 0, 0], ["Zr", "4d", "1/3", "2/3", 0], ["Zr", "6g", 0.29, 0, 0.25], ["Sn", "6g", 0.6279, 0, 0.25]], "relaxed_in": "r²SCAN", "starting_structure": "a guess, made by putting other elements into another crystal's structure, and relaxing or resizing it with learned potentials"}, "ground_state": {"method": "r²SCAN", "program": "dft", "energy_above_hull_meV_per_atom": 56, "magnetic_order": "ferromagnetic", "kind_of_order_is_decided_in_this_method": false}, "notes_on_the_results": {"notes": ["The plasma frequency is 1.46 eV in the ab plane and 3.77 along c, with a root mean square of 2.48.", "The resistivity times λ is 50.2 × 10⁻¹⁶ Ω m² in the ab plane and 11.2 along c, with a harmonic mean of 23.2.", "The mean plasma frequency is 1.78 eV for the majority spin and 1.73 eV for the minority spin, which add in squares. In these sums the two spins have 0.43 and 0.34 states per eV and atom, with root-mean-square velocities of 2.47 and 2.73 × 10⁵ m/s. With one relaxation time, the current's spin polarisation is 3%, in favour of the majority spin.", "The remaining notes are on the crystal's structure and ground state.", "DFT often gives a metal weak moments that the real one lacks, so this one's may not be real."]}, "run_times": {"this_property": ["r²SCAN single point with band energies, 15 runs (18 atoms, 324 k-points, spin-polarised): from 60 s (bands at 30 k-points) to 4.8 min (bands at 320 k-points) on 16 vCPUs (Intel Xeon), summing to 42 min.", "BoltzTraP2, band interpolation and Boltzmann transport, 6 runs (18 atoms): from 5 s (18 bands, 30 irreducible k-points) to 53 s (20 bands, 2,093 irreducible k-points) on 4 vCPUs (AMD EPYC), summing to 86 s.", "Together these used 11 vCPU-hours."]}}